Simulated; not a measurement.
{"material": "Fd-3m ZnAl₂O₄(100) on I4₁/amd Mg₂NF(001)", "family": "junctions of semiconductors and insulators", "design": {"substrate": "Mg2NF", "film": "ZnAl2O4", "fit": 1}, "method": "One abrupt interface between two stoichiometric slabs in vacuum, at 0 K, with the film strained to the substrate. Indices are on the axes of each space group's standard setting. Each crystal was relaxed beforehand in r²SCAN+rVV10 in VASP. The learned potential PET-MAD ranked its faces and endings, and with D3 chose the arrangement, and but for magnetic metals and some other magnets set the film's thinning and inner displacements and each slab's far face, which DFT holds as they are. r²SCAN+rVV10 in our DFT code (PAW, 480 eV, dipole correction) relaxed up to 6 Å on each side of the interface, and the same atoms of each slab alone, for up to three pairs of endings. The values are those of the pair with the highest work of separation less the cost of its two cuts, which is the potential's less what the bare slabs gain in DFT. Band edges are those of the unstrained bulk crystals in HSE06, plus any spin–orbit shift from r²SCAN in VASP, lined up by the atoms' potentials in each slab's middle, and followed to the interface along any field there.", "check_against_measurements": {"summary": "The valence offsets were compared with published measurements on 103 pairs, whatever face was measured, and the conduction offsets on 40, many of them derived from measured gaps. They were 0.91 and 0.93 eV off (root mean square). Half of the valence offsets were within 0.38 eV, but 19 missed by over 1 eV, and the worst by 3.9 eV. Sorted afterwards, those with a face that is said to be made neutral by a partly filled plane, or with a warning of a field, did no better than predicting no change, and those with a gap of over 6 eV were about 1.2 eV off. The work and the dipole are unchecked. About a fifth of the library was added after this comparison: most of its magnets, ordered alloys and semimetals, every crystal of over 24 atoms, and those with Pr, Nd or a noble gas.", "properties": {"valence offset": {"bar": "missed, with a mean error in a change of 0.92 eV, against a bar of 0.35 and 1.76 for predicting no change", "least_change_taken_as_resolved": "0.95 eV"}, "conduction offset": {"bar": "missed, with a mean error in a change of 0.70 eV, against a bar of 0.35 and 1.42 for predicting no change", "least_change_taken_as_resolved": "0.95 eV"}}}, "known_limit": "Our DFT code often warns that a k-mesh, which is shifted off Γ, lacks the crystal's symmetry. For 107 bulk crystals with that warning, the HSE06 gaps were within 0.1 eV of VASP's. Its effect on the slabs is untested.", "warnings": ["Nothing tests how far the two crystals would react in time, or whether this interface could be grown. Other faces, endings or oxygen contents can give very different values."], "caution": "Some of these results are doubtful; see the notes after them.", "substrate": {"formula": "Mg2NF", "space_group": "I4_1/amd", "lattice_lengths_A": [4.156, 4.156, 9.986], "face": "(001)", "cells_in_the_ending": 1, "outer_planes_before_relaxing": "Mg, NF at 0.4 Å, Mg at 0.7 Å, Mg at 2.5 Å", "on_the_relaxed_bare_face": "each element's outermost atom lies at a depth of 0.0 Å for Mg, 0.1 Å for F and 0.3 Å for N", "hse06_gap_eV": 3.67, "r2scan_rvv10_gap_without_spin_orbit_coupling_eV": 2.93, "spin_orbit_coupling_included": false, "bare_ionisation_energy_eV": 4.93, "bare_electron_affinity_eV": 1.25}, "film": {"formula": "ZnAl2O4", "space_group": "Fd-3m", "lattice_lengths_A": [8.061, 8.061, 8.061], "face": "(100)", "cells_in_the_ending": 1, "outer_planes_before_relaxing": "AlO₂, Zn at 1.1 Å, Al₂O₄ at 2.1 Å (the cut goes through a plane of Al₂O₄, and leaves it partly filled, with AlO₂)", "on_the_relaxed_bare_face": "each element's outermost atom lies at a depth of 0.0 Å for O, 0.5 Å for Al and 1.4 Å for Zn", "note": "The lattice lengths are the unstrained crystal's, and the bare levels the strained film's.", "hse06_gap_eV": 6.04, "r2scan_rvv10_gap_without_spin_orbit_coupling_eV": 4.76, "spin_orbit_coupling_included": true, "bare_ionisation_energy_eV": 9.34, "bare_electron_affinity_eV": 3.3}, "fit": "1 cell of ZnAl₂O₄(100) on 2 of Mg₂NF(001), with [01-1] along [110], in 34.5 Å² and 127 atoms; the film is strained by +3.1% and +3.1% in the plane and −3.1% along its normal", "values": {"valence_offset_eV": -2.29, "conduction_offset_eV": 0.07, "work_of_separation_J_per_m2": 2.08, "shortest_distance_across_A": 1.92, "interface_dipole_eV": 2.12, "alignment": "between types I and II, as the two conduction edges are nearly level"}, "standard_errors": {}, "definitions": {"valence_offset_eV": "The film's valence edge less the substrate's.", "conduction_offset_eV": "The film's conduction edge less the substrate's.", "work_of_separation_J_per_m2": "The energy to part the interface into two relaxed slabs, with the film still strained.", "shortest_distance_across_A": "The shortest distance between an atom of the substrate and one of the film.", "interface_dipole_eV": "How far joining raises the film's levels against the substrate's, from where a common vacuum level puts them."}, "search": ["the learned potential PET-MAD, with D3's dispersion, relaxed 30 placings of 2 pairs of endings, and has a work of separation of 2.16 J/m² for this one", "Mg₂NF ends, before relaxing and in one cell of its face, in Mg, NF at 0.4 Å, Mg at 0.7 Å, Mg at 2.5 Å", "ZnAl₂O₄ ends, before relaxing and in one cell of its face, in AlO₂, Zn at 1.1 Å, Al₂O₄ at 2.1 Å (the cut goes through a plane of Al₂O₄, and leaves it partly filled, with AlO₂)"], "other_endings": ["in the same DFT with ZnAl₂O₄ ending in another arrangement of the same planes, which ranks 0.26 J/m² behind: valence offset −3.25 eV, conduction offset −0.89 eV, dipole +1.84 eV and work of separation 1.88 J/m², with a bare ionisation energy of 10.02 eV for ZnAl₂O₄ and Al–N nearest across (its joined cell's furthest atom, of Al, moved 0.63 Å)"], "bonding": "shortest distance across 1.92 Å (O–Mg, the film's atom first); contacts within 1.17 times their covalent radii and 0.7 Å of both atoms' shortest: O–Mg 5.8 per nm² at 1.92–1.94 Å, Al–N 2.9 per nm² at 1.92 Å", "structure": {"cell_A": [[4.156, 4.156, 0.0], [-4.156, 4.156, 0.0], [0.0, 0.0, 51.2]], "symbols": "Mg N F Mg Mg N F Mg Mg N F Mg Mg N F Mg Mg N F Mg Mg N F Mg Mg N F Mg Mg N F Mg Mg N F Mg Mg N F Mg Mg N F Mg Mg N F Mg Mg N F Mg Mg N F Mg Mg N F Mg Mg N F Mg O Al O Zn O O Al Al O O Zn O O Al Al O O Zn O O Al Al O O Zn O O Al Al O O Zn O O Al Al O O Zn O O Al Al O O Zn O O Al Al O O Zn O O Al Al O O Zn O Al O", "substrate_atoms": 64, "positions_from_the_learned_potential_A": [[2.07, 2.08, 6.61], [2.07, 4.16, 6.94], [-0.0, 6.23, 6.67], [4.15, 4.15, 7.2], [2.08, 4.16, 9.04], [4.15, 4.16, 9.41], [-2.08, 6.23, 9.47], [-0.0, 2.08, 9.8], [4.16, 4.16, 11.55], [-0.0, 6.23, 11.91], [2.08, 4.16, 11.91], [2.08, 2.08, 12.28], [-0.0, 6.23, 14.04], [2.08, 2.08, 14.41], [4.16, 4.16, 14.41], [-2.08, 4.16, 14.78], [2.08, 2.08, 16.54], [2.08, 4.16, 16.91], [-0.0, 6.23, 16.91], [0.0, 0.0, 17.28], [2.08, 4.16, 19.04], [4.16, 4.16, 19.4], [2.08, 2.08, 19.4], [0.0, 2.08, 19.77], [-4.15, 4.16, 21.53], [0.03, 6.24, 21.87], [2.08, 4.16, 21.79], [2.08, 2.1, 22.2], [-0.03, 6.24, 23.99], [2.08, 2.1, 24.25], [-4.14, 4.16, 24.27], [-2.08, 4.28, 24.65], [2.07, 6.23, 6.61], [-2.08, 4.16, 6.94], [-0.0, 2.08, 6.67], [-0.0, 4.15, 7.2], [-2.08, 4.16, 9.04], [-0.0, 4.16, 9.41], [2.08, 6.23, 9.47], [-0.0, 6.23, 9.8], [-0.0, 4.16, 11.55], [-0.0, 2.08, 11.91], [-2.08, 4.16, 11.91], [-2.08, 2.08, 12.28], [-0.0, 2.08, 14.04], [2.08, 6.23, 14.41], [-0.0, 4.16, 14.41], [2.08, 4.16, 14.78], [2.08, 6.23, 16.54], [-2.08, 4.16, 16.91], [-0.0, 2.08, 16.91], [0.0, 4.16, 17.28], [-2.08, 4.16, 19.04], [-0.0, 4.16, 19.4], [2.08, 6.23, 19.4], [0.0, 6.23, 19.77], [-0.01, 4.16, 21.55], [-0.03, 2.07, 21.87], [-2.08, 4.16, 21.89], [2.08, 6.21, 22.25], [0.03, 2.08, 23.99], [2.08, 6.22, 24.49], [-0.0, 4.16, 24.18], [2.06, 4.03, 24.84], [0.64, 4.42, 44.59], [2.19, 4.14, 44.04], [3.86, 3.91, 44.16], [-0.48, 4.98, 43.22], [-0.06, 1.98, 42.32], [2.24, 4.46, 42.27], [-3.95, 4.26, 42.45], [-1.85, 2.16, 42.04], [0.39, 6.44, 42.16], [-1.98, 4.11, 42.28], [1.08, 3.16, 41.29], [-2.04, 2.39, 40.27], [-3.84, 4.15, 40.45], [-1.94, 4.32, 40.31], [0.14, 6.39, 40.31], [-1.8, 6.24, 40.25], [0.0, 4.43, 40.23], [-0.84, 1.14, 39.33], [0.0, 6.26, 38.44], [-1.79, 4.44, 38.44], [0.15, 4.31, 38.36], [2.22, 2.23, 38.36], [0.29, 2.36, 38.28], [2.08, 4.18, 38.28], [-2.97, 3.27, 37.38], [2.1, 2.38, 36.48], [0.28, 4.17, 36.48], [2.22, 4.31, 36.41], [0.15, 2.23, 36.41], [-1.8, 2.09, 36.33], [0.02, 0.3, 36.33], [-0.89, 5.35, 35.43], [0.0, 2.1, 34.53], [2.37, 4.44, 34.53], [0.15, 0.15, 34.45], [-1.93, 2.23, 34.45], [0.29, 6.52, 34.37], [-2.08, 4.18, 34.37], [1.19, 3.27, 33.48], [-2.06, 2.38, 32.58], [-3.88, 4.17, 32.58], [-1.93, 4.31, 32.5], [0.15, 6.39, 32.5], [-1.8, 6.24, 32.42], [0.02, 4.46, 32.42], [-0.93, 1.14, 31.55], [0.01, 6.25, 30.6], [-1.81, 4.44, 30.6], [0.16, 4.32, 30.56], [2.23, 2.24, 30.56], [0.28, 2.37, 30.59], [2.07, 4.16, 30.43], [-3.02, 3.28, 29.5], [2.01, 2.32, 28.64], [0.21, 4.08, 28.69], [2.24, 4.29, 28.47], [0.07, 2.15, 28.81], [-1.77, 2.12, 28.42], [-0.05, 0.36, 28.59], [-1.29, 4.96, 27.85], [2.0, 4.54, 26.7], [-2.03, 2.13, 26.43], [-1.91, 3.87, 26.51]], "relaxed_positions_A": [[2.07, 2.08, 6.61], [2.07, 4.16, 6.94], [-0.0, 6.23, 6.67], [4.15, 4.15, 7.2], [2.08, 4.16, 9.04], [4.15, 4.16, 9.41], [-2.08, 6.23, 9.47], [-0.0, 2.08, 9.8], [4.16, 4.16, 11.55], [0.0, 6.23, 11.91], [2.08, 4.16, 11.91], [2.08, 2.08, 12.28], [0.0, 6.23, 14.04], [2.08, 2.08, 14.41], [4.16, 4.16, 14.41], [-2.08, 4.16, 14.78], [2.08, 2.08, 16.54], [2.08, 4.16, 16.91], [0.0, 6.23, 16.91], [0.0, 0.0, 17.28], [2.08, 4.16, 19.04], [4.16, 4.16, 19.4], [2.08, 2.08, 19.4], [0.0, 2.08, 19.77], [-4.15, 4.16, 21.54], [0.02, 6.24, 21.89], [2.08, 4.16, 21.84], [2.08, 2.1, 22.23], [-0.03, 6.24, 24.02], [2.08, 2.1, 24.3], [-4.14, 4.16, 24.32], [-2.07, 4.27, 24.67], [2.07, 6.23, 6.61], [-2.08, 4.16, 6.94], [-0.0, 2.08, 6.67], [-0.0, 4.15, 7.2], [-2.08, 4.16, 9.04], [-0.0, 4.16, 9.41], [2.08, 6.23, 9.47], [-0.0, 6.23, 9.8], [0.0, 4.16, 11.55], [0.0, 2.08, 11.91], [-2.08, 4.16, 11.91], [-2.08, 2.08, 12.28], [0.0, 2.08, 14.04], [2.08, 6.23, 14.41], [0.0, 4.16, 14.41], [2.08, 4.16, 14.78], [2.08, 6.23, 16.54], [-2.08, 4.16, 16.91], [0.0, 2.08, 16.91], [0.0, 4.16, 17.28], [-2.08, 4.16, 19.04], [0.0, 4.16, 19.4], [2.08, 6.23, 19.4], [0.0, 6.23, 19.77], [-0.0, 4.16, 21.55], [-0.02, 2.07, 21.9], [-2.07, 4.15, 21.98], [2.08, 6.21, 22.26], [0.03, 2.07, 24.01], [2.08, 6.21, 24.52], [-0.0, 4.16, 24.23], [2.06, 4.03, 24.86], [0.63, 4.43, 44.62], [2.18, 4.15, 44.07], [3.85, 3.92, 44.2], [-0.48, 4.99, 43.26], [-0.07, 1.99, 42.35], [2.23, 4.47, 42.31], [-3.96, 4.27, 42.49], [-1.86, 2.18, 42.08], [0.38, 6.45, 42.19], [-1.99, 4.12, 42.31], [1.08, 3.17, 41.32], [-2.05, 2.4, 40.3], [-3.85, 4.16, 40.48], [-1.94, 4.34, 40.34], [0.14, 6.41, 40.34], [-1.8, 6.25, 40.28], [-0.01, 4.45, 40.27], [-0.84, 1.15, 39.37], [-0.01, 6.27, 38.47], [-1.79, 4.45, 38.47], [0.14, 4.32, 38.39], [2.22, 2.24, 38.39], [0.28, 2.37, 38.32], [2.07, 4.19, 38.32], [-2.98, 3.28, 37.42], [2.09, 2.39, 36.52], [0.27, 4.18, 36.52], [2.22, 4.32, 36.44], [0.14, 2.24, 36.44], [-1.81, 2.1, 36.36], [0.01, 0.31, 36.36], [-0.9, 5.36, 35.46], [-0.01, 2.11, 34.56], [2.36, 4.45, 34.56], [0.14, 0.17, 34.49], [-1.94, 2.24, 34.49], [0.28, 6.53, 34.41], [-2.08, 4.19, 34.41], [1.18, 3.28, 33.51], [-2.07, 2.39, 32.61], [-3.89, 4.18, 32.61], [-1.94, 4.32, 32.53], [0.14, 6.4, 32.53], [-1.81, 6.26, 32.46], [0.01, 4.47, 32.45], [-0.94, 1.16, 31.57], [-0.0, 6.26, 30.64], [-1.81, 4.46, 30.64], [0.15, 4.33, 30.59], [2.22, 2.25, 30.59], [0.28, 2.38, 30.62], [2.06, 4.17, 30.47], [-3.03, 3.29, 29.52], [2.01, 2.33, 28.68], [0.2, 4.1, 28.73], [2.23, 4.3, 28.5], [0.06, 2.17, 28.84], [-1.78, 2.12, 28.47], [-0.06, 0.37, 28.62], [-1.31, 4.98, 27.86], [1.99, 4.55, 26.73], [-2.03, 2.13, 26.44], [-1.9, 3.86, 26.54]], "largest_force_eV_per_A": 0.074}, "notes_on_the_results": {"warnings": ["ZnAl₂O₄'s bare levels, and so the dipole, are those of its partly filled plane, and may be far from a real surface's. So may the line-up, where the crystals hardly bond."]}, "run_times": ["structure search with the learned potential PET-MAD and D3 (127 atoms): 434 s on 16 vCPUs (AMD EPYC).", "r²SCAN+rVV10 potentials and edges of a bulk crystal in our DFT code, 2 runs (8 to 14 atoms): 4 to 7 s each on 16 vCPUs (AMD EPYC).", "HSE06 band edges of a bulk crystal in our DFT code, 2 runs (8 to 14 atoms): 4 to 9 s each on 16 vCPUs (AMD EPYC).", "r²SCAN+rVV10 relaxation of a slab in our DFT code, 5 runs (63 to 127 atoms): 51 to 684 s each on 16 vCPUs (AMD EPYC).", "r²SCAN+rVV10 single point of a slab in our DFT code, 5 runs (63 to 127 atoms): 32 to 111 s each on 16 vCPUs (AMD EPYC, Intel Xeon)."]}